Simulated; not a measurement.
{"property": "the segregation of a surface solute to a step, and its effect on the step's energy", "crystal": "hcp Ru", "terrace": "(0001)", "step": "the A step (close-packed, with a square microfacet)", "guest": "Ag", "series": ["Solutes at the A step (close-packed, with a square microfacet) on Ru(0001), by the guest", "Ag as a solute at steps, by the surface and its step"], "method": "Plane-wave PAW DFT in VASP 6.6.1, in r²SCAN+rVV10, PBEsol and RPBE, with the datasets Ru and Ag (made for PBE), a cutoff of 400 eV and 0.3 eV of first-order Methfessel–Paxton smearing, from which the energies are extrapolated to none. In rVV10, b is 11.95. PBEsol relaxed the atoms, keeping their symmetry, until no force passed 0.016 eV/Å, with rough real-space projectors and 5 k-points in the whole zone. Each method's energy is a single point on that structure, stretched to the method's own bulk lattice, on 9 k-points in PBEsol and as dense a mesh in the others. The runs have no spin. There is no spin–orbit, zero-point or thermal term. No reconstruction was tried, though some real faces and edges have one. The slab is a (01-19) vicinal face of 138 atoms, about 5 layers thick with its lowest 69 atoms held, whose terraces are 10.5 Å wide on average, between A and B steps in turn. It has one guest in each 8.1 Å along the steps. All sites share that cell and k-mesh, and the single points have a dipole correction.", "definitions": "The guest took the place of one Ru atom in the top layer: in the terrace's middle, in the step's edge, or in its foot, which is the lower terrace's first bare row. It was also added against the step, where the next row would begin, and in each sort of hollow in the terrace's middle. Those slabs have one more Ru atom, which is counted at the bulk metal's energy, as if it came from a kink. Deeper sites, kinks and pairs of guests weren't tried, and any of them may lie lower. The binding is the lowest energy in the terrace's middle less the lowest at the step, so a positive one means that the guest gathers at steps. The ratio of occupancies is the Boltzmann factor of that alone, for dilute guests in equilibrium. The change in the step's energy is for moving one guest from the terraces to each 8.1 Å of step. Distances are PBEsol's, with the edge and the terrace's plane taken at the unrelaxed sites, and neighbours' coordinates are along the step, across it towards the lower terrace, and up from the terrace. A change in the work function is from the clean slab's, is converged only to about 0.04 eV, and is left out where a run's density hadn't settled enough for that.", "known_errors": "This method missed our check against 30 observations of whether a guest gathers at steps, which asked it to beat always guessing steps. The sign of r²SCAN+rVV10's binding was right in 27 of the 29 that it was run on, and PBEsol's and RPBE's in 28 of 30, exactly as many as by that guess. Every wrong sign was that of a binding within about 0.06 eV of zero, and r²SCAN+rVV10's for Fe in Pt compared unlike magnetic states. The test is weak: only two of the observed guests stay on terraces, several were seen as rows and not as single atoms, and it doesn't test the binding's size. Those counts are for our usual k-mesh. On a denser one, r²SCAN+rVV10's binding of S on Cu(100) goes from just under zero to 0.02 eV, which makes that sign wrong too. The cell's size is the largest numerical error that we found. In PBEsol tests of guests on Cu, Mo and Ru, terraces about 1.5 times as wide moved the binding by 0.01 to 0.12 eV, which is 5 to 40% of those over 0.1 eV. From five to seven layers, that of Cu in Mo ranged from 0.30 to 0.35 eV. From five to eight, that of In in Cu fell from 0.13 to 0.09 eV, though on a denser k-mesh only from 0.11 to 0.10. Denser meshes moved four guests' bindings by at most 0.02 eV (17%), but that of S on a thinner slab of Cu(100) from 0.03 to 0.06 eV. For 40 guests on Cu and Ag that we chose for their sensitivity to the mesh, one 1.4 times as dense each way as our usual one moved the bindings by a median of 0.03 eV and by at most 0.05 eV, and those over 0.1 eV by 4 to 30%. On Al, a mesh 1.7 times as dense each way as our usual one moved them by up to 0.05 eV, which took that of Ag from 0.25 to 0.20 eV (20%). Relaxing in each method moved those of In and O on Cu, which have no spin, by under 0.01 eV (5%). In r²SCAN+rVV10 it lowered that of Mo in Cu, whose moment differs between methods, by 0.03 eV (19%). Randomly moved starts found no lower site in four cases.", "binding_to_the_step_eV": {"r²SCAN+rVV10": 0.48, "PBEsol": 0.5, "RPBE": 0.46}, "agreement": "The methods agree on its sign, and their range is 7% of their mean.", "energies_relative_to_that_in_the_terrace_eV": {"in the edge": {"r²SCAN+rVV10": -0.46, "PBEsol": -0.48, "RPBE": -0.47}, "in the foot": {"r²SCAN+rVV10": 0.52, "PBEsol": 0.52, "RPBE": 0.52}, "added against the step": {"r²SCAN+rVV10": -0.48, "PBEsol": -0.5, "RPBE": -0.58}, "added on the terrace": {"r²SCAN+rVV10": 0.18, "PBEsol": 0.18, "RPBE": -0.11}}, "lowest_at_the_step": {"r²SCAN+rVV10": "added against the step, or in the edge, within 0.05 eV", "PBEsol": "added against the step, or in the edge, within 0.05 eV", "RPBE": "added against the step"}, "check_of_the_k_mesh": "On the relaxations' mesh, which is about 1.5 times as coarse each way, PBEsol's binding changes by +27 meV (5%), and its energies relative to the terrace by up to 31 meV. The values' own mesh usually errs by much less.", "log10_of_the_ratio_of_the_best_step_site's_occupancy_to_the_best_terrace_site's": {"25 °C": {"r²SCAN+rVV10": 8.1, "PBEsol": 8.4, "RPBE": 7.9}, "200 °C": {"r²SCAN+rVV10": 5.1, "PBEsol": 5.3, "RPBE": 5.0}, "400 °C": {"r²SCAN+rVV10": 3.6, "PBEsol": 3.7, "RPBE": 3.5}}, "change_in_the_step's_energy_at_this_coverage_meV_per_ang": {"r²SCAN+rVV10": -59, "PBEsol": -62, "RPBE": -57}, "clean_A_and_B_steps_mean_energy_from_thicker_slabs_meV_per_ang": {"r²SCAN+rVV10": 229, "PBEsol": 230, "RPBE": 187}, "sites": [{"site": 1, "place": "in the terrace", "nearest_atoms": "6 Ru of the terrace at 2.78 to 2.79 Å and 3 Ru beneath the surface at 2.88 to 2.89 Å", "above_the_terrace's_plane_ang": 0.3, "energy_relative_to_that_in_the_terrace_eV": {"r²SCAN+rVV10": 0.0, "PBEsol": 0.0, "RPBE": 0.0}, "neighbours_from_the_guest_ang": ["Ru 1.38 2.39 -0.40", "Ru -1.38 2.39 -0.40", "Ru 1.39 -2.39 -0.36", "Ru -1.39 -2.39 -0.36", "Ru 2.76 -0.01 -0.37", "Ru -2.76 -0.01 -0.37", "Ru 0.00 -1.55 -2.43", "Ru 1.33 0.76 -2.45", "Ru -1.33 0.76 -2.45"]}, {"site": 2, "place": "in the edge", "nearest_atoms": "2 Ru of the edge at 2.78 Å, 2 Ru beneath the surface at 2.80 Å, 1 Ru of the foot at 2.80 Å and 2 Ru of the terrace at 2.81 Å", "beyond_the_edge_ang": 0.05, "above_the_edge_ang": 0.18, "energy_relative_to_that_in_the_terrace_eV": {"r²SCAN+rVV10": -0.46, "PBEsol": -0.48, "RPBE": -0.47}, "neighbours_from_the_guest_ang": ["Ru 2.76 -0.17 -0.31", "Ru -2.76 -0.17 -0.31", "Ru -1.33 -0.81 -2.32", "Ru 1.33 -0.81 -2.32", "Ru 0.00 1.53 -2.34", "Ru -1.39 -2.43 -0.26", "Ru 1.39 -2.43 -0.26"]}, {"site": 3, "place": "in the foot", "nearest_atoms": "1 Ru of the edge at 2.67 Å, 2 Ru of the terrace at 2.72 Å, 2 Ru of the foot at 2.76 Å and 5 Ru beneath the surface at 2.82 to 2.95 Å", "beyond_the_edge_ang": 1.67, "above_the_edge_ang": -1.81, "energy_relative_to_that_in_the_terrace_eV": {"r²SCAN+rVV10": 0.52, "PBEsol": 0.52, "RPBE": 0.52}, "neighbours_from_the_guest_ang": ["Ru 0.00 -1.95 1.83", "Ru 1.39 2.31 -0.37", "Ru -1.39 2.31 -0.37", "Ru 2.74 -0.08 -0.30", "Ru -2.74 -0.08 -0.30", "Ru -1.34 -2.46 -0.29", "Ru 1.34 -2.46 -0.29", "Ru 1.34 0.67 -2.43", "Ru -1.34 0.67 -2.43", "Ru 0.00 -1.65 -2.44"]}, {"site": 4, "place": "added against the step", "nearest_atoms": "2 Ru of the foot at 2.73 Å, 2 Ru of the edge at 2.80 Å and 1 Ru of the terrace at 2.80 Å", "beyond_the_edge_ang": 2.32, "above_the_edge_ang": 0.12, "energy_relative_to_that_in_the_terrace_eV": {"r²SCAN+rVV10": -0.48, "PBEsol": -0.5, "RPBE": -0.58}, "neighbours_from_the_guest_ang": ["Ru -1.37 -0.73 -2.25", "Ru 1.37 -0.73 -2.25", "Ru 0.00 1.60 -2.29", "Ru 1.34 -2.45 -0.20", "Ru -1.34 -2.45 -0.20"]}, {"site": 5, "place": "added on the terrace, in an fcc hollow", "nearest_atoms": "3 Ru of the terrace at 2.71 to 2.72 Å", "above_the_terrace's_plane_ang": 2.16, "energy_relative_to_that_in_the_terrace_eV": {"r²SCAN+rVV10": 0.18, "PBEsol": 0.18, "RPBE": -0.11}, "neighbours_from_the_guest_ang": ["Ru 0.00 -1.56 -2.22", "Ru -1.36 0.78 -2.22", "Ru 1.36 0.78 -2.22"]}, {"site": 6, "place": "added on the terrace, in an hcp hollow", "nearest_atoms": "3 Ru of the terrace at 2.70 to 2.71 Å", "above_the_terrace's_plane_ang": 2.15, "energy_above_this_place's_lowest_in_the_relaxations_eV": {"PBEsol": 0.01}}], "clean_slab_in_PBEsol": {"work_function_eV": 4.86, "atom_of_the_terrace": {"neighbours_within_3.1_ang": 9, "filled_d_states'_centre_relative_to_the_Fermi_level_eV": -2.71}, "atom_of_the_foot": {"neighbours_within_3.1_ang": 10, "filled_d_states'_centre_relative_to_the_Fermi_level_eV": -2.84}, "atom_of_the_edge": {"neighbours_within_3.1_ang": 7, "filled_d_states'_centre_relative_to_the_Fermi_level_eV": -2.55}}, "bulk_lattices_ang": {"r²SCAN+rVV10": {"a": 2.701, "c": 4.253}, "PBEsol": {"a": 2.687, "c": 4.235}, "RPBE": {"a": 2.728, "c": 4.299}}, "doubts": ["Some of these results are doubtful; see the notes after them."], "notes_on_the_results": {"doubts": ["The single points leave forces of up to 0.44 eV/Å in RPBE, so relaxing further in that method would change the energy more than usual."]}, "run_times": ["r²SCAN+rVV10 fit of a bulk lattice, in VASP (2 atoms): 517 s on 16 vCPUs (AMD EPYC).", "PBEsol fit of a bulk lattice, in VASP (2 atoms): 189 s on 16 vCPUs (AMD EPYC).", "RPBE fit of a bulk lattice, in VASP (2 atoms): 158 s on 16 vCPUs (AMD EPYC).", "PBEsol relaxation of a slab, in VASP, 10 runs (46 to 139 atoms): 730 to 5,475 s each on 32 vCPUs (AMD EPYC, Intel Xeon).", "PBEsol single point of a slab, in VASP, 10 runs (138 to 139 atoms): 1,800 to 4,052 s each on 32 vCPUs (AMD EPYC, Intel Xeon).", "r²SCAN+rVV10 single point of a slab, in VASP, 8 runs (138 to 139 atoms): 3,421 to 5,404 s each on 32 vCPUs (AMD EPYC, Intel Xeon).", "RPBE single point of a slab, in VASP, 8 runs (138 to 139 atoms): 1,348 to 2,392 s each on 32 vCPUs (AMD EPYC, Intel Xeon)."]}